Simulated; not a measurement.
{"series": "Cu clusters on bare rutile TiO₂(110)", "what_changes": "the number of atoms", "about": "These values are gathered from the members' own records, and the series may have further members that aren't given here. A pair of members is compared in the methods that have both. The methods disagree on it if two put it in opposite orders, each by more than any stated margin, and it's otherwise too close to tell if one is within that margin. Signs are counted likewise. A percentage is null where the mean size is within the margin. Agreement between methods doesn't show that they're right.", "quantities": [{"quantity": "heaped less flat, for the whole cluster (positive if flat is lower), in eV", "methods_and_checks": ["Slab DFT in our DFT code, on the lowest flat and heaped clusters that a search with learned potentials and DFT found. Each semilocal method relaxed those, and any hybrid's or VASP's values are single points. A positive binding is a gain. One that breaks or much stretches a bond of the slab counts as reacted, and is used only where no other was found, or where most clusters react. A cluster is heaped if an atom sits on top of others, or stands over 1.2 Å above one and clearly further from the slab, so an upright one counts. Any other is called flat, and can be tilted, puckered or even three-dimensional. Either may be a saddle. This method missed our own marks against measurements. In r²SCAN+rVV10, dimers' binding on metals had a median error of 47% (0.09 eV; always guessing the measured median gives 34%), too strong in 6 of 14, with the right sign in 10 of 11 changes over 0.1 eV. Lone atoms' binding, nearly all on metals, had a median error of 26% (0.53 eV; always guessing the measured median gives 15%), too strong in 21 of 26, with the right sign in 48 of 62 changes over 0.1 eV. Whether the flat cluster of six is the lower gave the observed wetting in 50 of 59 pairs, and wrongly said 'wets' in 9 and 'does not wet' in 0, while guessing that metals alone are wetted gets 50. No nitride, silica or passivated face was among these. The search can miss a form's lowest cluster, and the slab, its mesh or a sheet's cell can be too small. A search of twice the effort from another seed, on 25 random pairs whose surface mostly stays intact, ended over 0.1 eV lower for 8 of 129 structures and as much higher for 1 (by at most 1.2 eV, or 11% of that one's binding against free atoms). It found 6 forms that the first hadn't, and missed 3. With a denser mesh (and a metal one layer thicker) or a wider sheet, the binding per atom of 12 clusters of four against free atoms moved by at most 0.09 eV (2%). Heaped less flat moved by at most 0.11 eV (10% of its mean size), but for one case whose new search missed the lowest heap, by 2.0 eV."], "members": [{"member": "2 atoms", "note": "Its own record lists doubts.", "r²SCAN+rVV10": 1.38, "PBEsol": 1.12, "rev-vdW-DF2": 1.02, "HSE06+D3(BJ)": 1.48}, {"member": "3 atoms", "note": "Its own record lists doubts.", "r²SCAN+rVV10": -0.03, "PBEsol": -0.08, "rev-vdW-DF2": -0.1}, {"member": "4 atoms", "note": "Its own record lists doubts.", "r²SCAN+rVV10": 0.14, "PBEsol": 0.01, "rev-vdW-DF2": 0.0, "HSE06+D3(BJ)": 0.29}, {"member": "5 atoms", "note": "Its own record lists doubts.", "r²SCAN+rVV10": 0.68, "PBEsol": 0.54, "rev-vdW-DF2": 0.58}, {"member": "6 atoms", "note": "Its own record lists doubts.", "r²SCAN+rVV10": -0.05, "PBEsol": -0.03, "rev-vdW-DF2": -0.18, "HSE06+D3(BJ)": -0.22}], "agreement": {"margin": 0.05, "all methods": {"on_each_member's_sign": {"agree": 2, "disagree": 0, "too_close_to_tell": 3}, "on_each_pair's_order": {"agree": 8, "disagree": 0, "too_close_to_tell": 2}}, "PBEsol against r²SCAN+rVV10": {"on_each_member's_sign": {"agree": 2, "disagree": 0, "too_close_to_tell": 3}, "on_each_pair's_order": {"agree": 8, "disagree": 0, "too_close_to_tell": 2}, "mean_difference": -0.112, "mean_absolute_difference_as_percent_of_the_mean_size": 26.3, "mean_absolute_difference_in_changes_between_members_as_percent_of_their_mean_size": 18.2}, "rev-vdW-DF2 against r²SCAN+rVV10": {"on_each_member's_sign": {"agree": 2, "disagree": 0, "too_close_to_tell": 3}, "on_each_pair's_order": {"agree": 9, "disagree": 0, "too_close_to_tell": 1}, "mean_difference": -0.16, "mean_absolute_difference_as_percent_of_the_mean_size": 35.1, "mean_absolute_difference_in_changes_between_members_as_percent_of_their_mean_size": 17.4}, "HSE06+D3(BJ) against r²SCAN+rVV10": {"on_each_member's_sign": {"agree": 2, "disagree": 0, "too_close_to_tell": 1}, "on_each_pair's_order": {"agree": 3, "disagree": 0}, "mean_difference": 0.0267, "mean_absolute_difference_as_percent_of_the_mean_size": 26.8, "mean_absolute_difference_in_changes_between_members_as_percent_of_their_mean_size": 22.4}}}, {"quantity": "binding of the last atom, against a lone adatom, in eV", "methods_and_checks": ["Slab DFT in our DFT code, on the lowest flat and heaped clusters that a search with learned potentials and DFT found. Each semilocal method relaxed those, and any hybrid's or VASP's values are single points. A positive binding is a gain. One that breaks or much stretches a bond of the slab counts as reacted, and is used only where no other was found, or where most clusters react. A cluster is heaped if an atom sits on top of others, or stands over 1.2 Å above one and clearly further from the slab, so an upright one counts. Any other is called flat, and can be tilted, puckered or even three-dimensional. Either may be a saddle. This method missed our own marks against measurements. In r²SCAN+rVV10, dimers' binding on metals had a median error of 47% (0.09 eV; always guessing the measured median gives 34%), too strong in 6 of 14, with the right sign in 10 of 11 changes over 0.1 eV. Lone atoms' binding, nearly all on metals, had a median error of 26% (0.53 eV; always guessing the measured median gives 15%), too strong in 21 of 26, with the right sign in 48 of 62 changes over 0.1 eV. Whether the flat cluster of six is the lower gave the observed wetting in 50 of 59 pairs, and wrongly said 'wets' in 9 and 'does not wet' in 0, while guessing that metals alone are wetted gets 50. No nitride, silica or passivated face was among these. The search can miss a form's lowest cluster, and the slab, its mesh or a sheet's cell can be too small. A search of twice the effort from another seed, on 25 random pairs whose surface mostly stays intact, ended over 0.1 eV lower for 8 of 129 structures and as much higher for 1 (by at most 1.2 eV, or 11% of that one's binding against free atoms). It found 6 forms that the first hadn't, and missed 3. With a denser mesh (and a metal one layer thicker) or a wider sheet, the binding per atom of 12 clusters of four against free atoms moved by at most 0.09 eV (2%). Heaped less flat moved by at most 0.11 eV (10% of its mean size), but for one case whose new search missed the lowest heap, by 2.0 eV."], "members": [{"member": "2 atoms", "note": "Its own record lists doubts.", "r²SCAN+rVV10": 0.92, "PBEsol": 0.61, "rev-vdW-DF2": 0.74, "HSE06+D3(BJ)": 1.41}, {"member": "3 atoms", "note": "Its own record lists doubts.", "r²SCAN+rVV10": 0.66, "PBEsol": 0.68, "rev-vdW-DF2": 0.65}, {"member": "4 atoms", "note": "Its own record lists doubts.", "r²SCAN+rVV10": 0.75, "PBEsol": 0.53, "rev-vdW-DF2": 0.43}, {"member": "5 atoms", "note": "Its own record lists doubts.", "r²SCAN+rVV10": 1.67, "PBEsol": 1.53, "rev-vdW-DF2": 1.52}, {"member": "6 atoms", "note": "Its own record lists doubts.", "r²SCAN+rVV10": 0.63, "PBEsol": 0.58, "rev-vdW-DF2": 0.58}], "agreement": {"margin": 0.05, "all methods": {"on_each_member's_sign": {"agree": 5, "disagree": 0}, "on_each_pair's_order": {"agree": 5, "disagree": 3, "too_close_to_tell": 2}}, "PBEsol against r²SCAN+rVV10": {"on_each_member's_sign": {"agree": 5, "disagree": 0}, "on_each_pair's_order": {"agree": 5, "disagree": 2, "too_close_to_tell": 3}, "mean_difference": -0.14, "mean_absolute_difference_as_percent_of_the_mean_size": 16.0, "mean_absolute_difference_in_changes_between_members_as_percent_of_their_mean_size": 35.5}, "rev-vdW-DF2 against r²SCAN+rVV10": {"on_each_member's_sign": {"agree": 5, "disagree": 0}, "on_each_pair's_order": {"agree": 7, "disagree": 2, "too_close_to_tell": 1}, "mean_difference": -0.142, "mean_absolute_difference_as_percent_of_the_mean_size": 15.3, "mean_absolute_difference_in_changes_between_members_as_percent_of_their_mean_size": 32.1}}}, {"quantity": "energy per atom over the bulk metal, in eV", "methods_and_checks": ["Slab DFT in our DFT code, on the lowest flat and heaped clusters that a search with learned potentials and DFT found. Each semilocal method relaxed those, and any hybrid's or VASP's values are single points. A positive binding is a gain. One that breaks or much stretches a bond of the slab counts as reacted, and is used only where no other was found, or where most clusters react. A cluster is heaped if an atom sits on top of others, or stands over 1.2 Å above one and clearly further from the slab, so an upright one counts. Any other is called flat, and can be tilted, puckered or even three-dimensional. Either may be a saddle. This method missed our own marks against measurements. In r²SCAN+rVV10, dimers' binding on metals had a median error of 47% (0.09 eV; always guessing the measured median gives 34%), too strong in 6 of 14, with the right sign in 10 of 11 changes over 0.1 eV. Lone atoms' binding, nearly all on metals, had a median error of 26% (0.53 eV; always guessing the measured median gives 15%), too strong in 21 of 26, with the right sign in 48 of 62 changes over 0.1 eV. Whether the flat cluster of six is the lower gave the observed wetting in 50 of 59 pairs, and wrongly said 'wets' in 9 and 'does not wet' in 0, while guessing that metals alone are wetted gets 50. No nitride, silica or passivated face was among these. The search can miss a form's lowest cluster, and the slab, its mesh or a sheet's cell can be too small. A search of twice the effort from another seed, on 25 random pairs whose surface mostly stays intact, ended over 0.1 eV lower for 8 of 129 structures and as much higher for 1 (by at most 1.2 eV, or 11% of that one's binding against free atoms). It found 6 forms that the first hadn't, and missed 3. With a denser mesh (and a metal one layer thicker) or a wider sheet, the binding per atom of 12 clusters of four against free atoms moved by at most 0.09 eV (2%). Heaped less flat moved by at most 0.11 eV (10% of its mean size), but for one case whose new search missed the lowest heap, by 2.0 eV."], "members": [{"member": "2 atoms", "note": "Its own record lists doubts.", "r²SCAN+rVV10": 1.57, "PBEsol": 1.63, "rev-vdW-DF2": 1.4}, {"member": "3 atoms", "note": "Its own record lists doubts.", "r²SCAN+rVV10": 1.51, "PBEsol": 1.5, "rev-vdW-DF2": 1.3}, {"member": "4 atoms", "note": "Its own record lists doubts.", "r²SCAN+rVV10": 1.45, "PBEsol": 1.48, "rev-vdW-DF2": 1.31}, {"member": "5 atoms", "note": "Its own record lists doubts.", "r²SCAN+rVV10": 1.23, "PBEsol": 1.26, "rev-vdW-DF2": 1.1}, {"member": "6 atoms", "note": "Its own record lists doubts.", "r²SCAN+rVV10": 1.26, "PBEsol": 1.28, "rev-vdW-DF2": 1.12}], "agreement": {"margin": 0.04, "all methods": {"on_each_member's_sign": {"agree": 5, "disagree": 0}, "on_each_pair's_order": {"agree": 8, "disagree": 0, "too_close_to_tell": 2}}, "PBEsol against r²SCAN+rVV10": {"on_each_member's_sign": {"agree": 5, "disagree": 0}, "on_each_pair's_order": {"agree": 8, "disagree": 0, "too_close_to_tell": 2}, "mean_difference": 0.026, "mean_absolute_difference_as_percent_of_the_mean_size": 2.1, "mean_absolute_difference_in_changes_between_members_as_percent_of_their_mean_size": 16.1}, "rev-vdW-DF2 against r²SCAN+rVV10": {"on_each_member's_sign": {"agree": 5, "disagree": 0}, "on_each_pair's_order": {"agree": 8, "disagree": 0, "too_close_to_tell": 2}, "mean_difference": -0.158, "mean_absolute_difference_as_percent_of_the_mean_size": 11.3, "mean_absolute_difference_in_changes_between_members_as_percent_of_their_mean_size": 20.4}}}]}